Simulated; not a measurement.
{"property": "how strain changes a point defect's energies", "host": "β-Si3N4", "formula": "Si3N4", "defect": "P on a site of N", "symbol": "P_N", "method": "Plane-wave PAW DFT, in a supercell of 168 sites with one k-point away from Γ, Gaussian smearing of 0.01 eV and no symmetry, at 0 K and without vibrations, dispersion or spin–orbit coupling. Each charge starts from its own lowest site, structure and spin, which a search of many sites, rebonded shapes and random moves had found in r²SCAN and HSE06, without strain. HSE06 relaxed the atoms to 0.005 eV/Å without strain, and to 0.01 at each strain of the series. DD-r²SCAN and r²SCAN each moved the atoms again, without strain. Each method has its own lattice and elastic constants, and its cutoff's middle is 510 eV in HSE06, 570 eV in DD-r²SCAN and 570 eV in r²SCAN. DD-r²SCAN is a dielectric-dependent global hybrid on r²SCAN, whose 24.8% of exact exchange is the inverse of r²SCAN's optical permittivity. Each relaxed cell was searched for lower electronic states. A strained one starts from the unstrained structure and magnetic order, so another form may come lower under strain. Dipoles come from the stress less the perfect supercell's, averaged over the defect's own symmetry. Charged formation energies have Kumagai and Oba's correction, with r²SCAN's static permittivity and its slope in the strain. Their dipoles take the band edge's own slope, in place of the program's estimated offset.", "known_error": "Against measurements, and as a share of their mean size, HSE06 missed the volumes of 12 dopants in Si, Ge, GaAs and diamond by 20% on average, the pressure shifts of 16 levels in Si, Ge, GaAs and InP by 19%, and the traceless dipoles of 6 defects in Si and diamond by 26%, with every clear sign right. Most of those levels' shifts are largely the band's own. No other host was checked, and so no oxide or nitride.", "definitions": "Strain and stress are positive in tension. The conventional cell's a lies along x and its b in the plane of x and y, and tensors are listed as xx, yy, zz, yz, xz and xy. The elastic dipole is minus the formation energy's slope in the strain, with the atoms' chemical potentials fixed. The relaxation volume is that energy's slope in the pressure, where 1 Å³ is 6.24 meV/GPa. It's the crystal's change of volume at a fixed number of sites. An atom's listed neighbours are only its nearest, and may leave out bonds that are over about a tenth longer. A charged defect's values depend on where its electrons go, and have the Fermi level tied to the valence band's top unless they name the conduction band. Where a strain splits either edge, dipoles and slopes take its mean, while the series takes the highest valence state and the lowest conduction one. Under biaxial strain the crystal is a film on the named plane with a free face, and under uniaxial stress a bar along the named direction with free sides, both by linear elasticity. Slopes are for the printed orientation under each equivalent plane or direction. The series takes at each sign the one that lowers the energy most, as if the defect could turn. Each charge is oriented and turned by itself, so the difference of two charges' printed slopes needn't be a level's. The values hold only for the printed form and its copies under the host's symmetry. Any form on an unlike site or along an unlike bond wasn't strained, though it can lie close in energy and have slopes of the other sign.", "notes": ["By the search it can also take the charge -2, at which it wasn't strained."], "host_crystal": {"space_group": "P6_3/m", "a_b_c_Å": {"HSE06": [7.598, 7.598, 2.903], "DD-r²SCAN": [7.566, 7.566, 2.892], "r²SCAN": [7.605, 7.605, 2.906]}, "volume_per_atom_Å3": {"HSE06": 10.36, "DD-r²SCAN": 10.24, "r²SCAN": 10.4}, "bulk_modulus_GPa": {"HSE06": 257, "DD-r²SCAN": 269, "r²SCAN": 254}, "elastic_constants_in_HSE06_GPa": {"C11": 439, "C12": 199, "C13": 116, "C33": 571, "C44": 109, "C66": 120}, "band_gap_eV": {"HSE06": 5.78, "DD-r²SCAN": 7.01, "r²SCAN": 4.99}, "gap_under_pressure_meV_per_GPa": {"HSE06": 13.8, "DD-r²SCAN": 14.1, "r²SCAN": 14.4}, "dipole_to_add_per_unit_charge_for_the_conduction_band_in_HSE06_eV": [-4.3, -4.3, 21.1, 0.0, 0.0, 0.0]}, "states": [{"charge": 2, "net_spin_μB": 0, "structure_in_HSE06": {"point_group_within_0.1_Å": "3", "in_words": "One P has 1 N at 1.83 Å and 3 Si at 2.19 Å, and lies 0.58 Å from a site of N, which in the perfect crystal has 3 neighbours at a mean 1.73 Å. The host's other largest moves are N by 0.49 Å, Si by 0.39 Å, Si by 0.39 Å and Si by 0.39 Å.", "nearest_atoms_Å": ["P 0.00 0.00 0.00", "N 0.00 0.00 1.83", "Si -0.21 -2.11 -0.56", "Si -1.72 1.23 -0.56", "Si 1.93 0.87 -0.56"]}, "Bader_charges_and_volumes_in_HSE06": "P -0.82 e and 18.2 Å³; the perfect host's N -2.39 e and 15.7 Å³; the perfect host's Si +3.19 e and 3.2 Å³", "elastic_dipole_eV": {"HSE06": [29.6, 29.6, -0.9, 0.0, 0.0, 0.0], "DD-r²SCAN": [30.7, 30.7, -1.0, 0.0, 0.0, 0.0], "r²SCAN": [29.6, 29.6, -0.9, 0.0, 0.0, 0.0]}, "relaxation_volume_Å3": {"HSE06": 12.6, "DD-r²SCAN": 12.5, "r²SCAN": 12.8}, "relaxation_volume_with_the_Fermi_level_at_the_conduction_band_Å3": {"HSE06": 17.0, "DD-r²SCAN": 17.0, "r²SCAN": 17.4}, "slopes_of_the_formation_energy": {"meV_per_%_of_biaxial_strain": {"(0 0 1)": {"HSE06": -595, "DD-r²SCAN": -618, "r²SCAN": -596}}, "meV_per_%_of_strain_under_uniaxial_stress": {"[1 0 0], [1 1 0], [0 1 0]": {"HSE06": -171, "DD-r²SCAN": -178, "r²SCAN": -172}}}}, {"charge": 0, "net_spin_μB": 0, "structure_in_HSE06": {"point_group_within_0.1_Å": "m", "in_words": "One P has 3 Si at 2.09 to 2.11 Å, and lies 0.76 Å from a site of N, which in the perfect crystal has 3 neighbours at a mean 1.73 Å. The host's other largest moves are Si by 0.39 Å.", "nearest_atoms_Å": ["P 0.00 0.00 0.00", "Si 2.03 0.50 0.00", "Si -0.62 -1.22 -1.60", "Si -0.62 -1.22 1.60"]}, "Bader_charges_and_volumes_in_HSE06": "P -1.99 e and 26.0 Å³", "elastic_dipole_eV": {"HSE06": [24.8, 8.1, 20.4, 0.0, 0.0, 6.6], "DD-r²SCAN": [26.4, 8.4, 21.3, 0.0, 0.0, 7.2], "r²SCAN": [25.4, 8.2, 20.4, 0.0, 0.0, 7.0]}, "relaxation_volume_Å3": {"HSE06": 11.0, "DD-r²SCAN": 11.1, "r²SCAN": 11.3}, "slopes_of_the_formation_energy": {"meV_per_%_of_biaxial_strain": {"(0 0 1)": {"HSE06": -247, "DD-r²SCAN": -263, "r²SCAN": -254}}, "meV_per_%_of_strain_under_uniaxial_stress": {"[1 0 0]": {"HSE06": -190, "DD-r²SCAN": -204, "r²SCAN": -196}, "[1 1 0]": {"HSE06": -93, "DD-r²SCAN": -101, "r²SCAN": -98}, "[0 1 0]": {"HSE06": 69, "DD-r²SCAN": 77, "r²SCAN": 74}}}}], "levels": [{"transition": "(+2/0)", "notes": ["These charges' lowest forms are different centres, on unlike sites. So this level and its shifts hold only if the defect can move from one to the other."], "above_the_valence_band_eV": {"HSE06": 1.61, "DD-r²SCAN": 2.11, "r²SCAN": 0.95}, "growth_of_its_distance_from_the_valence_band_meV_per_GPa": {"HSE06": -5, "DD-r²SCAN": -4, "r²SCAN": -5}, "growth_of_its_distance_from_the_conduction_band_meV_per_GPa": {"HSE06": 19, "DD-r²SCAN": 18, "r²SCAN": 19}}], "agreement_of_the_methods": "Each of the defect's volumes and slopes has 3 methods. Of the 11 that aren't close to zero, they agree on every sign, and their range is a median 4% of the largest size. They agree on the order of the charges' volumes. With r²SCAN in a supercell of 336 sites with its own shape and k-point, the relaxation volume of the charge +2 is 12.7 Å³ against 12.8, which differs by 1% of the host's volume per atom. Its dipole's components change by up to 0.2 eV and its principal values by 0.2, of at most 29.6. With r²SCAN in a supercell of 336 sites with its own shape and k-point, the relaxation volume of the charge 0 is 11.0 Å³ against 11.3, which differs by 2% of the host's volume per atom. Its dipole's components change by up to 0.5 eV and its principal values by 0.4, of at most 27.9.", "series_in_HSE06": {"hydrostatic_pressure": {"volume_change_%": [-1.5, 0.0, 1.5], "pressure_GPa": [3.96, 0.0, -3.74], "band_gap_eV": [5.837, 5.784, 5.731], "charge_+2": {"change_in_formation_energy_meV": [304, 0, -302], "the_same_at_the_conduction_band_meV": [410, 0, -408], "mean_distance_from_P_to_its_1_nearest_N_Å": [1.826, 1.831, 1.834]}, "charge_0": {"change_in_formation_energy_meV": [264, 0, -266], "mean_distance_from_P_to_its_3_nearest_Si_Å": [2.097, 2.102, 2.106]}, "(+2/0)_between_different_centres_above_the_valence_band_eV": [1.585, 1.605, 1.623]}, "biaxial_strain_on_(0 0 1)": {"strain_%": [-2.0, -1.0, 0.0, 1.0, 2.0], "stress_GPa": [-12.24, -6.02, 0.0, 5.8, 11.34], "volume_change_per_unit_strain": 1.59, "band_gap_eV": [5.433, 5.61, 5.784, 5.918, 5.763], "rise_of_the_valence_top_beyond_its_mean_slope_meV": [2, 1, 0, 1, 4], "charge_+2": {"change_in_formation_energy_meV": [1153, 587, 0, -605, -1220], "the_same_at_the_conduction_band_meV": [451, 239, 0, -336, -1262], "mean_distance_from_P_to_its_1_nearest_N_Å": [1.821, 1.826, 1.831, 1.834, 1.838]}, "charge_0": {"change_in_formation_energy_meV": [480, 244, 0, -249, -500], "mean_distance_from_P_to_its_3_nearest_Si_Å": [2.095, 2.098, 2.102, 2.106, 2.111]}, "(+2/0)_between_different_centres_above_the_valence_band_eV": [1.269, 1.433, 1.605, 1.783, 1.965]}, "uniaxial_stress_along_[1 0 0]_unless_another_is_named": {"strain_%": [-1.0, 0.0, 1.0], "stress_GPa": [-3.38, 0.0, 3.43], "volume_change_per_unit_strain": 0.46, "band_gap_eV": [5.732, 5.784, 5.831], "charge_+2": {"change_in_formation_energy_meV": [171, 0, -173], "the_same_at_the_conduction_band_meV": [68, 0, -78], "mean_distance_from_P_to_its_1_nearest_N_Å": [1.829, 1.831, 1.832]}, "charge_0": {"direction": ["[0 1 0]", null, "[1 0 0]"], "change_in_formation_energy_meV": [-71, 0, -189], "mean_distance_from_P_to_its_3_nearest_Si_Å": [2.103, 2.102, 2.105]}, "(+2/0)_between_different_centres_above_the_valence_band_eV": [1.484, 1.605, 1.597]}}, "run_times": ["HSE06 relaxation and search for lower states of the perfect supercell, in the DFT code (168 atoms): 25 s on one H200.", "HSE06 relaxation and search for lower states, in the DFT code, 2 runs (168 atoms): 22 to 26 s each on one H200.", "HSE06 relaxations and searches for lower states under strain of the perfect supercell, in the DFT code, 4 runs (168 atoms): 36 to 72 s each on one H200.", "HSE06 relaxations and searches for lower states under strain, in the DFT code, 2 runs (168 atoms): 131 to 132 s each on one H200.", "DD-r²SCAN relaxation and search for lower states of the perfect supercell, in the DFT code (168 atoms): 33 s on one H100.", "DD-r²SCAN relaxation and search for lower states, in the DFT code, 2 runs (168 atoms): 31 to 41 s each on one H200.", "r²SCAN relaxation and search for lower states of the perfect supercell, in the DFT code (168 atoms): 95 s on 8 vCPUs (AMD EPYC).", "r²SCAN relaxation and search for lower states, in the DFT code, 2 runs (168 atoms): 100 to 117 s each on 8 vCPUs (AMD EPYC).", "r²SCAN relaxation and search for lower states of the perfect supercell, in the DFT code (336 atoms): 179 s on 16 vCPUs (AMD EPYC).", "r²SCAN relaxation and search for lower states, in the DFT code, 2 runs (336 atoms): 270 to 286 s each on 16 vCPUs (AMD EPYC)."]}